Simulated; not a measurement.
{"series": "Reactions with AlH(CH3)2 in the gas: exchange of ligands, by its Al–H, at a precursor's CH2CHCH2", "what_changes": "the precursor, which may be a fragment of one or the product of its earlier exchanges, and may never have been made", "about": "These values are gathered from the members' own records, and the series may have further members that aren't given here. A pair of members is compared in the methods that have both. The methods disagree on it if two put it in opposite orders, each by more than any stated margin, and it's otherwise too close to tell if one is within that margin. Signs are counted likewise. A percentage is null where the mean size is within the margin. Agreement between methods doesn't show that they're right.", "quantities": [{"quantity": "the reaction's enthalpy at 298 K, in kJ/mol", "methods_and_checks": ["Single points in def2-TZVPD in PySCF, on ωB97X-D3(BJ) structures (or in a few cases ωB97X-V's) that the learned potential OrbMol-v2 proposed, with harmonic thermal terms. Each is one reaction of free molecules in the gas, which was listed by rule, and the pair may react faster in another way. Against measurements on small molecules, ωB97M-V missed three of our five marks. Its reaction enthalpies are off by 7 kJ/mol on average (8%) in 27 cases with no transition metal, which passed, and by 20 (24%) in 14 with one, which missed. Its 16 rates of abstraction are off threefold on average, which passed. Its 12 other rates are off twentyfold, and their changes between like cases by 106%, which missed. The worst are its only two of transition metals: Ti(NMe2)4 with NH3 is ten million times too slow, for no known reason, and Fe(CO)4 with H2, which changes spin, 20,000 times too fast. Its 20 activation energies are off by 7 kJ/mol (42%), which missed. In that order CCSD(T), which lacks that Ti case, is off by 6%, 16%, elevenfold, eightfold and 21%. Four more cases have no calculated rate. Nearly all the rates are of silanes and germanes, and none is of Mo, W, Ru, Rh or Ir, nor of an exchange between centres, a silylation, an addition to an oxo or a transfer of O."], "members": [{"member": "Co(CH2CHCH2)(CO)3 + AlH(CH3)2 → CoH(CO)3 + Al(CH2CHCH2)(CH3)2", "note": "Its own record has doubts.", "ωB97M-V": 48.0, "PW6B95-D3(BJ)": 42.0, "PBE0-D3(BJ)": 46.8, "r²SCAN-D4": 72.0}, {"member": "Mo(CH2CHCH2)Cp(CO)2 + AlH(CH3)2 → MoHCp(CO)2 + Al(CH2CHCH2)(CH3)2 (Cp is cyclopentadienyl, C5H5)", "ωB97M-V": 127.1, "PW6B95-D3(BJ)": 128.2, "PBE0-D3(BJ)": 131.7, "r²SCAN-D4": 127.6}, {"member": "Ni(CH2CHCH2)Cp + AlH(CH3)2 → NiHCp + Al(CH2CHCH2)(CH3)2 (Cp is cyclopentadienyl, C5H5) (NiHCp as a triplet)", "note": "Its own record has doubts.", "ωB97M-V": 75.6, "PW6B95-D3(BJ)": 76.4, "PBE0-D3(BJ)": 73.1, "r²SCAN-D4": 114.0}, {"member": "Rh(CH2CHCH2)3 + AlH(CH3)2 → RhH(CH2CHCH2)2 + Al(CH2CHCH2)(CH3)2", "ωB97M-V": 6.9, "PW6B95-D3(BJ)": 4.3, "PBE0-D3(BJ)": 1.6, "r²SCAN-D4": 2.1}], "agreement": {"margin": 4.0, "all methods": {"on_each_member's_sign": {"agree": 3, "disagree": 0, "too_close_to_tell": 1}, "on_each_pair's_order": {"agree": 6, "disagree": 0}}, "PW6B95-D3(BJ) against ωB97M-V": {"on_each_member's_sign": {"agree": 4, "disagree": 0}, "on_each_pair's_order": {"agree": 6, "disagree": 0}, "mean_difference": -1.67, "mean_absolute_difference_as_percent_of_the_mean_size": 4.1, "mean_absolute_difference_in_changes_between_members_as_percent_of_their_mean_size": 6.4}, "PBE0-D3(BJ) against ωB97M-V": {"on_each_member's_sign": {"agree": 3, "disagree": 0, "too_close_to_tell": 1}, "on_each_pair's_order": {"agree": 6, "disagree": 0}, "mean_difference": -1.1, "mean_absolute_difference_as_percent_of_the_mean_size": 5.3, "mean_absolute_difference_in_changes_between_members_as_percent_of_their_mean_size": 8.0}, "r²SCAN-D4 against ωB97M-V": {"on_each_member's_sign": {"agree": 3, "disagree": 0, "too_close_to_tell": 1}, "on_each_pair's_order": {"agree": 6, "disagree": 0}, "mean_difference": 14.5, "mean_absolute_difference_as_percent_of_the_mean_size": 26.3, "mean_absolute_difference_in_changes_between_members_as_percent_of_their_mean_size": 39.4}}}, {"quantity": "the enthalpy of the fastest path's highest saddle over the free reactants at 298 K, in kJ/mol", "methods_and_checks": ["Single points in def2-TZVPD in PySCF, on ωB97X-D3(BJ) structures (or in a few cases ωB97X-V's) that the learned potential OrbMol-v2 proposed, with harmonic thermal terms. Each is one reaction of free molecules in the gas, which was listed by rule, and the pair may react faster in another way. Against measurements on small molecules, ωB97M-V missed three of our five marks. Its reaction enthalpies are off by 7 kJ/mol on average (8%) in 27 cases with no transition metal, which passed, and by 20 (24%) in 14 with one, which missed. Its 16 rates of abstraction are off threefold on average, which passed. Its 12 other rates are off twentyfold, and their changes between like cases by 106%, which missed. The worst are its only two of transition metals: Ti(NMe2)4 with NH3 is ten million times too slow, for no known reason, and Fe(CO)4 with H2, which changes spin, 20,000 times too fast. Its 20 activation energies are off by 7 kJ/mol (42%), which missed. In that order CCSD(T), which lacks that Ti case, is off by 6%, 16%, elevenfold, eightfold and 21%. Four more cases have no calculated rate. Nearly all the rates are of silanes and germanes, and none is of Mo, W, Ru, Rh or Ir, nor of an exchange between centres, a silylation, an addition to an oxo or a transfer of O."], "members": [{"member": "Co(CH2CHCH2)(CO)3 + AlH(CH3)2 → CoH(CO)3 + Al(CH2CHCH2)(CH3)2", "note": "Its own record has doubts.", "ωB97M-V": 45.5, "PW6B95-D3(BJ)": 34.3, "PBE0-D3(BJ)": 44.1, "r²SCAN-D4": 70.3}, {"member": "Mo(CH2CHCH2)Cp(CO)2 + AlH(CH3)2 → MoHCp(CO)2 + Al(CH2CHCH2)(CH3)2 (Cp is cyclopentadienyl, C5H5)", "ωB97M-V": 70.5, "PW6B95-D3(BJ)": 60.1, "PBE0-D3(BJ)": 64.7, "r²SCAN-D4": 61.1}, {"member": "Rh(CH2CHCH2)3 + AlH(CH3)2 → RhH(CH2CHCH2)2 + Al(CH2CHCH2)(CH3)2", "ωB97M-V": 10.8, "PW6B95-D3(BJ)": 0.5, "PBE0-D3(BJ)": 5.4, "r²SCAN-D4": 2.2}], "agreement": {"margin": 4.0, "all methods": {"on_each_member's_sign": {"agree": 2, "disagree": 0, "too_close_to_tell": 1}, "on_each_pair's_order": {"agree": 2, "disagree": 1}}, "PW6B95-D3(BJ) against ωB97M-V": {"on_each_member's_sign": {"agree": 2, "disagree": 0, "too_close_to_tell": 1}, "on_each_pair's_order": {"agree": 3, "disagree": 0}, "mean_difference": -10.6, "mean_absolute_difference_as_percent_of_the_mean_size": 25.2, "mean_absolute_difference_in_changes_between_members_as_percent_of_their_mean_size": 1.5}, "PBE0-D3(BJ) against ωB97M-V": {"on_each_member's_sign": {"agree": 3, "disagree": 0}, "on_each_pair's_order": {"agree": 3, "disagree": 0}, "mean_difference": -4.2, "mean_absolute_difference_as_percent_of_the_mean_size": 9.9, "mean_absolute_difference_in_changes_between_members_as_percent_of_their_mean_size": 7.4}, "r²SCAN-D4 against ωB97M-V": {"on_each_member's_sign": {"agree": 2, "disagree": 0, "too_close_to_tell": 1}, "on_each_pair's_order": {"agree": 2, "disagree": 1}, "mean_difference": 2.27, "mean_absolute_difference_as_percent_of_the_mean_size": 33.8, "mean_absolute_difference_in_changes_between_members_as_percent_of_their_mean_size": 57.3}}}]}